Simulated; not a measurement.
{"series": "Selective deposition: AlMe₃ [trimethylaluminium] on a layer of AcOH [acetic acid] on each surface", "what_changes": "the surface", "about": "These values are gathered from the members' own records, and the series may have further members that aren't given here. A pair of members is compared in the methods that have both. The methods disagree on it if two put it in opposite orders, each by more than any stated margin, and it's otherwise too close to tell if one is within that margin. Signs are counted likewise. A percentage is null where the mean size is within the margin. Agreement between methods doesn't show that they're right.", "quantities": [{"quantity": "the whole precursor's adsorption energy on the full layer, in eV", "methods_and_checks": ["Plane-wave PAW DFT on slabs in the DFT code. Learned potentials proposed the structures, r²SCAN+rVV10 converged them, and any other method is a single point on those. Energies have no zero-point terms. Each member has the fastest of its searched reactions, by transition-state theory at 250 °C and 10 Pa, so the sort can change along the series. A product can fall back until its by-product leaves, or until a further step uses it up, which is assumed to take a second. An H atom that splits off an arriving molecule on a metal is assumed not to return. The layer is one packing in a small periodic cell, on an ideal slab, and a missing molecule repeats in every cell. A real layer has a range of gaps, and boundaries and dirt, and can spread aside to make room. A co-reactant can also change it, as by hydrolysing a silane's remaining ligands. So these numbers don't say whether a real film grows. No barrier in a layer has been checked against a measurement. Forty cases on layers were searched again, from another seed and with twice the effort. In r²SCAN+rVV10, 76 bound states moved by 0.06 eV on average (5% of the binding), and three were lower by 0.2 to 0.9 eV. 126 reactions' tops moved by 0.15 eV (13% of their mean distance from the gas's level): 12 were lower by 0.2 to 1.3 eV, and 14 higher by 0.2 to 1.0. So the fastest rate at 250 °C moved over a hundredfold on 17 of 75 faces. Both searches share their potentials and their rules for sites, and can miss the same path. These are calculated steps on ideal slabs, and no forecast of whether or where a film grows, even where the methods agree. A rule that we built on such steps called 22 of 50 published cases of selective deposition rightly (44%), where always saying “no selectivity” gets 25."], "members": [{"member": "amorphous Al₂O₃ with 7.2 OH per nm²", "r²SCAN+rVV10": -1.34, "rev-vdW-DF2": -1.13, "optB88-vdW": -1.3, "HSE06-D3(BJ)": -1.28, "ωB97M-V": -1.35}, {"member": "amorphous SiO₂ with 4.1 OH per nm²", "r²SCAN+rVV10": -1.25, "rev-vdW-DF2": -1.06, "optB88-vdW": -1.25, "HSE06-D3(BJ)": -1.18, "ωB97M-V": -1.23}, {"member": "bare Ru(0001)", "r²SCAN+rVV10": -0.83, "rev-vdW-DF2": -0.62, "optB88-vdW": -0.77}]}, {"quantity": "the energy of the fastest reaction's top on the full layer, from the reactants, in eV", "methods_and_checks": ["Plane-wave PAW DFT on slabs in the DFT code. Learned potentials proposed the structures, r²SCAN+rVV10 converged them, and any other method is a single point on those. Energies have no zero-point terms. Each member has the fastest of its searched reactions, by transition-state theory at 250 °C and 10 Pa, so the sort can change along the series. A product can fall back until its by-product leaves, or until a further step uses it up, which is assumed to take a second. An H atom that splits off an arriving molecule on a metal is assumed not to return. The layer is one packing in a small periodic cell, on an ideal slab, and a missing molecule repeats in every cell. A real layer has a range of gaps, and boundaries and dirt, and can spread aside to make room. A co-reactant can also change it, as by hydrolysing a silane's remaining ligands. So these numbers don't say whether a real film grows. No barrier in a layer has been checked against a measurement. Forty cases on layers were searched again, from another seed and with twice the effort. In r²SCAN+rVV10, 76 bound states moved by 0.06 eV on average (5% of the binding), and three were lower by 0.2 to 0.9 eV. 126 reactions' tops moved by 0.15 eV (13% of their mean distance from the gas's level): 12 were lower by 0.2 to 1.3 eV, and 14 higher by 0.2 to 1.0. So the fastest rate at 250 °C moved over a hundredfold on 17 of 75 faces. Both searches share their potentials and their rules for sites, and can miss the same path. These are calculated steps on ideal slabs, and no forecast of whether or where a film grows, even where the methods agree. A rule that we built on such steps called 22 of 50 published cases of selective deposition rightly (44%), where always saying “no selectivity” gets 25."], "members": [{"member": "amorphous Al₂O₃ with 7.2 OH per nm²", "note": "O–H* + AlMe₃ → O–AlMe₂* + CH₄. Its top is a constrained structure, and no saddle. Somewhere on its path inhibitors have moved across the face, with no barrier calculated for that.", "r²SCAN+rVV10": -0.03, "rev-vdW-DF2": 0.27, "optB88-vdW": -0.02, "HSE06-D3(BJ)": 0.12, "ωB97M-V": -0.1}, {"member": "amorphous SiO₂ with 4.1 OH per nm²", "note": "O–H* + AlMe₃ → O–AlMe₂* + CH₄.", "r²SCAN+rVV10": -0.21, "rev-vdW-DF2": -0.03, "optB88-vdW": -0.22, "HSE06-D3(BJ)": -0.05, "ωB97M-V": -0.05}, {"member": "bare Ru(0001)", "note": "[C₂H₃O₂]* + AlMe₃ → Me* + [C₂H₃O₂]AlMe₂*, where the inhibitor's group is in square brackets.", "r²SCAN+rVV10": 0.72, "rev-vdW-DF2": 1.1, "optB88-vdW": 0.96}]}, {"quantity": "the whole precursor's adsorption energy on the layer with one molecule missing, in eV", "methods_and_checks": ["Plane-wave PAW DFT on slabs in the DFT code. Learned potentials proposed the structures, r²SCAN+rVV10 converged them, and any other method is a single point on those. Energies have no zero-point terms. Each member has the fastest of its searched reactions, by transition-state theory at 250 °C and 10 Pa, so the sort can change along the series. A product can fall back until its by-product leaves, or until a further step uses it up, which is assumed to take a second. An H atom that splits off an arriving molecule on a metal is assumed not to return. The layer is one packing in a small periodic cell, on an ideal slab, and a missing molecule repeats in every cell. A real layer has a range of gaps, and boundaries and dirt, and can spread aside to make room. A co-reactant can also change it, as by hydrolysing a silane's remaining ligands. So these numbers don't say whether a real film grows. No barrier in a layer has been checked against a measurement. Forty cases on layers were searched again, from another seed and with twice the effort. In r²SCAN+rVV10, 76 bound states moved by 0.06 eV on average (5% of the binding), and three were lower by 0.2 to 0.9 eV. 126 reactions' tops moved by 0.15 eV (13% of their mean distance from the gas's level): 12 were lower by 0.2 to 1.3 eV, and 14 higher by 0.2 to 1.0. So the fastest rate at 250 °C moved over a hundredfold on 17 of 75 faces. Both searches share their potentials and their rules for sites, and can miss the same path. These are calculated steps on ideal slabs, and no forecast of whether or where a film grows, even where the methods agree. A rule that we built on such steps called 22 of 50 published cases of selective deposition rightly (44%), where always saying “no selectivity” gets 25."], "members": [{"member": "amorphous Al₂O₃ with 7.2 OH per nm²", "r²SCAN+rVV10": -1.5, "rev-vdW-DF2": -1.25, "optB88-vdW": -1.51, "HSE06-D3(BJ)": -1.47, "ωB97M-V": -1.53}, {"member": "amorphous SiO₂ with 4.1 OH per nm²", "r²SCAN+rVV10": -1.13, "rev-vdW-DF2": -0.96, "optB88-vdW": -1.13, "HSE06-D3(BJ)": -1.06, "ωB97M-V": -1.11}, {"member": "bare Ru(0001)", "r²SCAN+rVV10": -0.69, "rev-vdW-DF2": -0.54, "optB88-vdW": -0.75}]}, {"quantity": "the energy of the fastest reaction's top on the layer with one molecule missing, from the reactants, in eV", "methods_and_checks": ["Plane-wave PAW DFT on slabs in the DFT code. Learned potentials proposed the structures, r²SCAN+rVV10 converged them, and any other method is a single point on those. Energies have no zero-point terms. Each member has the fastest of its searched reactions, by transition-state theory at 250 °C and 10 Pa, so the sort can change along the series. A product can fall back until its by-product leaves, or until a further step uses it up, which is assumed to take a second. An H atom that splits off an arriving molecule on a metal is assumed not to return. The layer is one packing in a small periodic cell, on an ideal slab, and a missing molecule repeats in every cell. A real layer has a range of gaps, and boundaries and dirt, and can spread aside to make room. A co-reactant can also change it, as by hydrolysing a silane's remaining ligands. So these numbers don't say whether a real film grows. No barrier in a layer has been checked against a measurement. Forty cases on layers were searched again, from another seed and with twice the effort. In r²SCAN+rVV10, 76 bound states moved by 0.06 eV on average (5% of the binding), and three were lower by 0.2 to 0.9 eV. 126 reactions' tops moved by 0.15 eV (13% of their mean distance from the gas's level): 12 were lower by 0.2 to 1.3 eV, and 14 higher by 0.2 to 1.0. So the fastest rate at 250 °C moved over a hundredfold on 17 of 75 faces. Both searches share their potentials and their rules for sites, and can miss the same path. These are calculated steps on ideal slabs, and no forecast of whether or where a film grows, even where the methods agree. A rule that we built on such steps called 22 of 50 published cases of selective deposition rightly (44%), where always saying “no selectivity” gets 25."], "members": [{"member": "amorphous Al₂O₃ with 7.2 OH per nm²", "note": "O–H* + AlMe₃ → O–AlMe₂* + CH₄. Somewhere on its path inhibitors have moved across the face, with no barrier calculated for that. Somewhere on its path other bonds changed too, or an inhibitor was pushed up.", "r²SCAN+rVV10": -0.34, "rev-vdW-DF2": -0.27, "optB88-vdW": -0.51, "HSE06-D3(BJ)": -0.39, "ωB97M-V": -0.24}, {"member": "amorphous SiO₂ with 4.1 OH per nm²", "note": "O–H* + AlMe₃ → O–AlMe₂* + CH₄.", "r²SCAN+rVV10": -0.45, "rev-vdW-DF2": -0.35, "optB88-vdW": -0.52, "HSE06-D3(BJ)": -0.46, "ωB97M-V": -0.32}, {"member": "bare Ru(0001)", "note": "AlMe₃ → C₃H₈Al* + H*, by C–H scission. Somewhere on its path inhibitors have moved across the face, with no barrier calculated for that.", "r²SCAN+rVV10": -0.45, "rev-vdW-DF2": -0.09, "optB88-vdW": -0.14}]}]}